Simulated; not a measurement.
{"material": "C2/m Ni₃Sn₄(001) on Amm2 BaTiO₃(100)", "family": "metals on semiconductors and insulators", "design": {"substrate": "BaTiO3 Amm2", "film": "Ni3Sn4", "fit": 1}, "method": "One abrupt interface between two stoichiometric slabs in vacuum, at 0 K, with the film strained to the substrate. Indices are on the axes of each space group's standard setting. Each crystal was relaxed beforehand in r²SCAN+rVV10 in VASP. The learned potential PET-MAD ranked its faces and endings, and with D3 chose the arrangement, and but for magnetic metals and some other magnets set the film's thinning and inner displacements and each slab's far face, which DFT holds as they are. r²SCAN+rVV10 in our DFT code (PAW, 480 eV, dipole correction) relaxed up to 6 Å on each side of the interface, and the same atoms of each slab alone, for up to three pairs of endings. The values are those of the pair with the highest work of separation less the cost of its two cuts, which is the potential's less what the bare slabs gain in DFT. Band edges are those of the unstrained bulk crystals in HSE06, plus any spin–orbit shift from r²SCAN in VASP, lined up by the atoms' potentials in each slab's middle, and followed to the interface along any field there.", "check_against_measurements": {"summary": "The barriers were compared with published measurements on 249 pairs, whatever face was measured and with a pair's two barriers related by its measured gap, and were 0.45 eV off for electrons and 0.53 for holes (root mean square), with the largest misses on wide gaps. Their differences between two substrates under one metal beat predicting none, though for electrons only narrowly without the gaps of over 5 eV, but those between two metals on one substrate didn't: they were 0.44 eV off against 0.38, though 70% of those measured at 0.2 eV or more had the right sign. The works were compared with those of 62 pairs, mostly from liquid drops on ceramics or glass and then raised by 28% (the median by which the solid metals' calculated surface energies exceed their liquids' measured surface tensions), and were 0.76 J/m² too high on average, most of all on nitrides, SiC and diamond, and their differences were worse than predicting none (1.04 against 0.54 J/m²). The dipole is unchecked. Where two metals' barriers were calculated to differ by 0.65 eV or more, the measured difference was typically a third of that, so a ranking of metals is the calculation's, and may not hold in real contacts. The 25 electron barriers that were calculated at 0.6 eV or less, with 1.5 eV or more for holes, were 0.5 eV too low on average. About a fifth of the library was added after this comparison: most of its magnets, ordered alloys and semimetals, every crystal of over 24 atoms, and those with Pr, Nd or a noble gas. Eleven electron barriers with those metals, seven of them Cr's, were then 0.77 eV off, or 0.43 without Cr on BN, which was 2.2 eV too low. Three more were stopped unfinished.", "properties": {"electron barrier": {"bar": "missed, with an error in a change of substrate of 0.63 eV, against a bar of 0.40 and 1.31 for predicting no change", "least_change_taken_as_resolved": "0.65 eV"}, "hole barrier": {"bar": "missed, with an error in a change of substrate of 0.80 eV, against a bar of 0.40 and 1.71 for predicting no change", "least_change_taken_as_resolved": "0.8 eV"}}, "failed": {"a barrier's change between two metals on one substrate": "an error of 0.44 eV, against a bar of 0.40 and 0.38 for predicting no change", "work of separation": "an error in a change of 1.04 J/m², against a bar of 0.45 and 0.54 for predicting no change"}}, "known_limit": "Against measurements of liquid metals on crystals with a gap, this method's works of separation did worse than predicting no change. They are those of ideal, clean faces, and can be many times the measured ones, above all on diamond, SiC and nitrides.", "warnings": ["Nothing tests how far the two crystals would react in time, or whether this interface could be grown. Other faces, endings or oxygen contents can give very different values."], "caution": "Some of these results are doubtful; see the notes after them.", "substrate": {"formula": "BaTiO3", "space_group": "Amm2", "lattice_lengths_A": [3.972, 5.668, 5.683], "face": "(100)", "cells_in_the_ending": 1, "outer_planes_before_relaxing": "TiO₂, BaO at 2.0 Å", "on_the_relaxed_bare_face": "each element's outermost atom lies at a depth of 0.0 Å for O, 0.1 Å for Ti and 1.9 Å for Ba", "hse06_gap_eV": 3.52, "r2scan_rvv10_gap_without_spin_orbit_coupling_eV": 2.44, "spin_orbit_coupling_included": true, "bare_ionisation_energy_eV": 7.51, "bare_electron_affinity_eV": 3.99}, "film": {"formula": "Ni3Sn4", "space_group": "C2/m", "lattice_lengths_A": [12.135, 4.041, 5.201], "face": "(001)", "cells_in_the_ending": 1, "outer_planes_before_relaxing": "NiSn, Sn at 0.7 Å, Ni at 1.7 Å, Sn at 2.6 Å", "on_the_relaxed_bare_face": "each element's outermost atom lies at a depth of 0.0 Å for Sn and 0.1 Å for Ni", "note": "The lattice lengths are the unstrained crystal's, and the bare levels the strained film's.", "bare_work_function_eV": 4.43}, "fit": "2 cells of Ni₃Sn₄(001) on 3 of BaTiO₃(100), with [010] along [011], in 48.3 Å² and 117 atoms; the film is strained by −0.6% and −0.9% in the plane and +0.8% along its normal", "values": {"electron_barrier_eV": 0.26, "hole_barrier_eV": 3.25, "work_of_separation_J_per_m2": 1.41, "shortest_distance_across_A": 1.93, "interface_dipole_eV": 0.17}, "standard_errors": {"electron_barrier_eV": 0.2, "hole_barrier_eV": 0.2, "interface_dipole_eV": 0.2}, "definitions": {"electron_barrier_eV": "The substrate's conduction edge less the Fermi level.", "hole_barrier_eV": "The Fermi level less the substrate's valence edge.", "work_of_separation_J_per_m2": "The energy to part the interface into two relaxed slabs, with the film still strained.", "shortest_distance_across_A": "The shortest distance between an atom of the substrate and one of the film.", "interface_dipole_eV": "How far joining raises the film's levels against the substrate's, from where a common vacuum level puts them.", "standard_errors": "Rough allowances for tied endings, a field in a slab, charge in r²SCAN's bands or a semimetal's gap on the k-mesh. They aren't statistical, and leave out the method's own error."}, "search": ["the learned potential PET-MAD, with D3's dispersion, relaxed 32 placings of 2 pairs of endings, and has a work of separation of 1.48 J/m² for this one", "BaTiO₃ ends, before relaxing and in one cell of its face, in TiO₂, BaO at 2.0 Å", "Ni₃Sn₄ ends, before relaxing and in one cell of its face, in NiSn, Sn at 0.7 Å, Ni at 1.7 Å, Sn at 2.6 Å"], "other_endings": ["in the same DFT with BaTiO₃ ending in BaO, TiO₂ at 2.0 Å, which ranks 0.96 J/m² behind: electron barrier 3.04 eV, hole barrier 0.48 eV, dipole +0.99 eV and work of separation 0.45 J/m², with a bare ionisation energy of 3.91 eV for BaTiO₃ and Sn–O nearest across (its joined cell's furthest atom, of Ni, moved 0.30 Å; less sure, for a field in a slab)"], "bonding": "shortest distance across 1.93 Å (Ni–O, the film's atom first); contacts within 1.17 times their covalent radii and 0.7 Å of both atoms' shortest: Ni–O 4.1 per nm² at 1.93–1.96 Å, Sn–O 4.1 per nm² at 2.16–2.21 Å, Sn–Ti 4.1 per nm² at 3.03–3.30 Å", "structure": {"cell_A": [[4.013, 0.0, 0.0], [0.032, 12.04, 0.0], [0.0, 0.0, 48.0]], "symbols": "Ba O Ti O O Ba O Ti O O Ba O Ti O O Ba O Ti O O Ba O Ti O O Ba O Ti O O Ba O Ti O O Ba O Ti O O Ba O Ti O O Ba O Ti O O Ba O Ti O O Ba O Ti O O Ba O Ti O O Ba O Ti O O Ba O Ti O O Ni Sn Sn Ni Sn Sn Ni Ni Sn Sn Ni Sn Sn Ni Ni Sn Sn Ni Sn Sn Ni Ni Sn Sn Ni Sn Sn Ni Ni Sn Sn Ni Sn Sn Ni Ni Sn Sn Ni Sn Sn Ni", "substrate_atoms": 75, "positions_from_the_learned_potential_A": [[0.04, 12.04, 7.5], [2.07, 2.06, 7.45], [1.98, 1.97, 9.35], [2.05, 0.07, 9.36], [0.07, 2.05, 9.36], [0.01, 0.0, 11.4], [2.07, 2.06, 11.39], [1.97, 1.97, 13.36], [2.06, 0.08, 13.36], [0.09, 2.06, 13.36], [0.01, 0.01, 15.34], [2.07, 2.06, 15.34], [1.97, 1.97, 17.33], [2.06, 0.08, 17.33], [0.09, 2.06, 17.33], [0.01, 0.01, 19.32], [2.07, 2.06, 19.32], [1.98, 1.97, 21.22], [2.06, 0.11, 21.3], [0.09, 2.06, 21.3], [0.02, 0.02, 23.26], [2.06, 2.03, 23.31], [2.05, 2.03, 25.14], [2.06, 0.11, 25.26], [0.05, 2.1, 25.33], [0.02, 4.01, 7.5], [2.08, 6.08, 7.45], [1.99, 5.99, 9.35], [2.06, 4.08, 9.36], [0.08, 6.06, 9.36], [0.02, 4.02, 11.4], [2.08, 6.08, 11.39], [1.98, 5.98, 13.36], [2.07, 4.09, 13.36], [0.1, 6.07, 13.36], [0.02, 4.02, 15.34], [2.08, 6.08, 15.34], [1.98, 5.98, 17.33], [2.07, 4.09, 17.33], [0.1, 6.07, 17.33], [0.02, 4.02, 19.32], [2.08, 6.08, 19.32], [1.98, 6.0, 21.28], [2.07, 4.1, 21.31], [0.11, 6.08, 21.32], [0.04, 4.04, 23.25], [2.07, 6.09, 23.32], [2.05, 5.85, 25.25], [2.06, 4.01, 25.18], [0.07, 6.01, 25.28], [0.03, 8.02, 7.5], [2.09, 10.09, 7.45], [2.01, 10.0, 9.35], [2.07, 8.1, 9.36], [0.09, 10.07, 9.36], [0.03, 8.03, 11.4], [2.09, 10.09, 11.39], [1.99, 9.99, 13.36], [2.08, 8.11, 13.36], [0.11, 10.08, 13.36], [0.03, 8.03, 15.34], [2.09, 10.09, 15.34], [1.99, 9.99, 17.33], [2.08, 8.11, 17.33], [0.11, 10.08, 17.33], [0.03, 8.03, 19.32], [2.09, 10.09, 19.32], [1.99, 9.98, 21.26], [2.09, 8.11, 21.32], [0.12, 10.08, 21.31], [0.04, 8.04, 23.38], [2.1, 10.12, 23.29], [1.96, 10.13, 25.2], [2.1, 8.21, 25.39], [0.13, 10.14, 25.22], [2.05, 1.72, 40.43], [0.05, 0.12, 40.55], [2.07, 9.33, 40.07], [2.08, 11.61, 39.0], [2.06, 1.93, 37.98], [0.07, 11.18, 37.45], [2.08, 9.5, 37.29], [0.07, 9.13, 35.64], [0.05, 1.39, 35.53], [2.08, 10.65, 34.89], [2.06, 0.92, 33.94], [0.07, 9.24, 32.99], [0.05, 0.45, 32.36], [2.08, 10.77, 32.25], [0.07, 10.41, 30.6], [2.08, 8.72, 30.5], [2.08, 11.9, 29.84], [2.06, 2.2, 28.82], [0.06, 10.49, 27.82], [0.05, 1.58, 27.48], [2.09, 12.03, 27.23], [0.06, 7.74, 40.43], [2.07, 6.14, 40.55], [0.05, 3.31, 40.07], [0.06, 5.59, 39.0], [0.07, 7.95, 37.98], [2.06, 5.16, 37.45], [0.06, 3.48, 37.29], [2.06, 3.11, 35.64], [2.08, 7.41, 35.53], [0.06, 4.63, 34.89], [0.07, 6.94, 33.94], [2.06, 3.22, 32.99], [2.07, 6.47, 32.36], [0.06, 4.75, 32.25], [2.07, 4.38, 30.6], [0.06, 2.69, 30.47], [0.07, 5.91, 29.84], [0.07, 8.26, 28.9], [2.07, 4.51, 27.96], [2.08, 7.75, 27.48], [0.07, 6.05, 27.23]], "relaxed_positions_A": [[0.04, 12.04, 7.5], [2.07, 2.06, 7.45], [1.98, 1.97, 9.35], [2.05, 0.07, 9.36], [0.07, 2.05, 9.36], [0.01, 0.0, 11.4], [2.07, 2.06, 11.39], [1.97, 1.97, 13.36], [2.06, 0.08, 13.36], [0.09, 2.06, 13.36], [0.01, 0.01, 15.34], [2.07, 2.06, 15.34], [1.97, 1.97, 17.33], [2.06, 0.08, 17.33], [0.09, 2.06, 17.33], [0.01, 0.01, 19.32], [2.07, 2.06, 19.32], [1.98, 1.98, 21.25], [2.06, 0.09, 21.29], [0.09, 2.06, 21.3], [0.02, 0.03, 23.28], [2.06, 2.03, 23.31], [2.05, 2.04, 25.18], [2.07, 0.1, 25.26], [0.05, 2.07, 25.34], [0.02, 4.01, 7.5], [2.08, 6.08, 7.45], [1.99, 5.99, 9.35], [2.06, 4.08, 9.36], [0.08, 6.06, 9.36], [0.02, 4.02, 11.4], [2.08, 6.08, 11.39], [1.98, 5.98, 13.36], [2.07, 4.09, 13.36], [0.1, 6.07, 13.36], [0.02, 4.02, 15.34], [2.08, 6.08, 15.34], [1.98, 5.98, 17.33], [2.07, 4.09, 17.33], [0.1, 6.07, 17.33], [0.02, 4.02, 19.32], [2.08, 6.08, 19.32], [1.98, 6.0, 21.3], [2.07, 4.09, 21.31], [0.11, 6.08, 21.31], [0.04, 4.04, 23.27], [2.07, 6.09, 23.3], [2.06, 5.88, 25.25], [2.06, 4.02, 25.17], [0.06, 6.04, 25.28], [0.03, 8.02, 7.5], [2.09, 10.09, 7.45], [2.01, 10.0, 9.35], [2.07, 8.1, 9.36], [0.09, 10.07, 9.36], [0.03, 8.03, 11.4], [2.09, 10.09, 11.39], [1.99, 9.99, 13.36], [2.08, 8.11, 13.36], [0.11, 10.08, 13.36], [0.03, 8.03, 15.34], [2.09, 10.09, 15.34], [1.99, 9.99, 17.33], [2.08, 8.11, 17.33], [0.11, 10.08, 17.33], [0.03, 8.03, 19.32], [2.09, 10.09, 19.32], [1.99, 9.99, 21.28], [2.09, 8.12, 21.32], [0.12, 10.09, 21.31], [0.04, 8.03, 23.38], [2.1, 10.11, 23.29], [1.96, 10.12, 25.19], [2.09, 8.18, 25.37], [0.13, 10.13, 25.21], [2.05, 1.71, 40.46], [0.04, 0.11, 40.57], [2.07, 9.31, 40.09], [2.08, 11.6, 39.03], [2.06, 1.92, 38.01], [0.07, 11.16, 37.48], [2.07, 9.48, 37.31], [0.07, 9.12, 35.67], [0.05, 1.37, 35.55], [2.08, 10.64, 34.92], [2.05, 0.9, 33.97], [0.07, 9.23, 33.02], [0.04, 0.44, 32.38], [2.08, 10.75, 32.27], [0.07, 10.38, 30.6], [2.08, 8.7, 30.53], [2.08, 11.87, 29.85], [2.06, 2.18, 28.84], [0.06, 10.49, 27.86], [0.05, 1.59, 27.49], [2.08, 12.04, 27.22], [0.06, 7.73, 40.46], [2.06, 6.13, 40.57], [0.04, 3.29, 40.09], [0.06, 5.58, 39.03], [0.07, 7.94, 38.01], [2.06, 5.14, 37.48], [0.05, 3.46, 37.31], [2.06, 3.1, 35.67], [2.07, 7.39, 35.55], [0.05, 4.62, 34.92], [0.06, 6.92, 33.97], [2.06, 3.21, 33.02], [2.07, 6.46, 32.38], [0.06, 4.73, 32.27], [2.06, 4.34, 30.6], [0.05, 2.67, 30.51], [0.06, 5.87, 29.83], [0.07, 8.24, 28.91], [2.06, 4.49, 27.94], [2.08, 7.76, 27.48], [0.06, 6.04, 27.21]], "largest_force_eV_per_A": 0.019}, "notes_on_the_results": {"warnings": ["The Fermi level has reached r²SCAN's own conduction band, whose carriers hold it back, so the barriers are less sure. The edges are read just behind the relaxed atoms."]}, "run_times": ["structure search with the learned potential PET-MAD and D3 (117 atoms): 356 s on 16 vCPUs (AMD EPYC).", "r²SCAN+rVV10 potentials and edges of a bulk crystal in our DFT code (5 atoms): 17 s on 16 vCPUs (Intel Xeon).", "HSE06 band edges of a bulk crystal in our DFT code (5 atoms): 19 s on 16 vCPUs (Intel Xeon).", "r²SCAN+rVV10 relaxation of a slab in our DFT code, 5 runs (42 to 117 atoms): 81 to 479 s each on 16 vCPUs (Intel Xeon).", "r²SCAN+rVV10 single point of a slab in our DFT code, 5 runs (42 to 117 atoms): 72 to 632 s each on 16 vCPUs (Intel Xeon)."]}